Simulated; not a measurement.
{"formula": "LiSc(CN2)2", "space_group": "Pbcn", "property": "band gap", "method": {"name": "HSE06, without phonons or spin–orbit coupling, but for the values that name the coupling", "program": "dft", "known_error": "In our tests on crystals other than halides to which it gave 4 to 6 eV, HSE06 missed 14 measured band gaps by 0.4 eV on average, nearly always too narrow, and 28 edges of absorption by as much, either way."}, "notes": ["HSE06's band edges were sought on its k-mesh, at points where the ground state's bands lie at or near their edges, and where its own levels pointed to a narrower gap. So a place that symmetry doesn't fix is usually taken from those bands, and is only rough.", "Coordinates of k are in the reciprocal axes of the conventional cell."], "values": {"band_gap_eV": 4.18, "gap_type": "indirect", "valence_top_at": "Γ", "conduction_bottom_at": "near k = (0.28, 0, 0)", "least_direct_gap_eV": 4.24, "least_direct_gap_at": "near k = (0.17, 0, 0)", "band_gap_with_spin_orbit_eV": 4.18}, "structure": {"cell": {"a": 9.603, "b": 6.65, "c": 5.756}, "sites": [["Li", "4c", 0, 0.1138, 0.25], ["Sc", "4c", 0, 0.6324, 0.25], ["C", "8d", 0.2511, 0.1205, 0.5843], ["N", "8d", 0.1255, 0.1315, 0.5963], ["N", "8d", 0.1208, 0.3918, 0.072]], "relaxed_in": "r²SCAN", "starting_structure": "a guess, made by putting other elements into another crystal's structure, and relaxing or resizing it with learned potentials"}, "ground_state": {"method": "r²SCAN", "program": "dft", "energy_above_hull_meV_per_atom": 0, "band_gap_eV": 3.23, "magnetic_order": "none"}, "notes_on_the_results": {"notes": ["At their nearest, the two edges' k-points lie 0.18 Å⁻¹ apart.", "Spin–orbit coupling doesn't change the gap in r²SCAN on this structure, and so is taken not to change HSE06's."]}, "run_times": {"this_property": ["HSE06 single point with band energies (32 atoms, 18 k-points, bands at 9 k-points): 19 s on 16 vCPUs (AMD EPYC).", "r²SCAN+SOC single point with band energies (32 atoms, 24 k-points, with a search for the band edges over many further k-points): 13 s on 16 vCPUs (AMD EPYC).", "Together these used 8.5 vCPU-minutes.", "Of these, the runs added for a study of the band edges with spin–orbit coupling (methods run: r²SCAN+SOC) used 3.5 vCPU-minutes.", "A calculation may also rest on runs that weren't added for it."]}}